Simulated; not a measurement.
{"material": "Im-3 CoSb₃(110) on P-4m2 CdZnTe₂(100) [zincblende (110)]", "family": "junctions of semiconductors and insulators", "design": {"substrate": "CdZnTe2", "film": "CoSb3", "fit": 1}, "method": "One abrupt interface between two stoichiometric slabs in vacuum, at 0 K, with the film strained to the substrate. Indices are on the axes of each space group's standard setting. Each crystal was relaxed beforehand in r²SCAN+rVV10 in VASP. The learned potential PET-MAD ranked its faces and endings, and with D3 chose the arrangement, and but for magnetic metals and some other magnets set the film's thinning and inner displacements and each slab's far face, which DFT holds as they are. r²SCAN+rVV10 in our DFT code (PAW, 480 eV, dipole correction) relaxed up to 6 Å on each side of the interface, and the same atoms of each slab alone, for up to three pairs of endings. The values are those of the pair with the highest work of separation less the cost of its two cuts, which is the potential's less what the bare slabs gain in DFT. That pair's bare film is then compared, by its shape, with a table, made once beforehand, of the substrates that this library's calculations relaxed for the same cut of its face. Here the most like of them lies clearly above the lowest in a cell that tiles this one, of those with no more paired anions. So the film is also started from that lowest slab, strained to fit, and relaxed and run in the same way as the search's. It ends 0.38 J/m² lower, so the work of separation, the film's bare levels and the dipole are that film's. The field that carries the film's band edges to the interface in the joined cell is still fitted with the search's own film. Band edges are those of the unstrained bulk crystals in HSE06, plus any spin–orbit shift, lined up by the atoms' potentials in each slab's middle, and followed to the interface along any field there. The spin–orbit shifts of CdZnTe₂ and CoSb₃ are from r²SCAN in VASP.", "check_against_measurements": {"summary": "The valence offsets were compared with published measurements on 103 pairs, whatever face was measured, and the conduction offsets on 40, many of them derived from measured gaps. They were 0.91 and 0.93 eV off (root mean square). Half of the valence offsets were within 0.38 eV, but 19 missed by over 1 eV, and the worst by 3.9 eV. Sorted afterwards, those with a face that is said to be made neutral by a partly filled plane, or with a warning of a field, did no better than predicting no change, and those with a gap of over 6 eV were about 1.2 eV off. The work and the dipole are unchecked. About a fifth of the library was added after this comparison: most of its magnets, ordered alloys and semimetals, every crystal of over 24 atoms, and those with Pr, Nd or a noble gas.", "properties": {"valence offset": {"bar": "missed, with a mean error in a change of 0.92 eV, against a bar of 0.35 and 1.76 for predicting no change", "least_change_taken_as_resolved": "0.95 eV"}, "conduction offset": {"bar": "missed, with a mean error in a change of 0.70 eV, against a bar of 0.35 and 1.42 for predicting no change", "least_change_taken_as_resolved": "0.95 eV"}}}, "warnings": ["Under this face, CdZnTe₂'s ordered cell has planes with unlike shares of Cd and Zn, where a random alloy's are alike. So its bare levels and the values belong to this ordering and ending, and needn't be the alloy's.", "CdZnTe₂ is a small ordered cell, which stands for a crystal whose mixed atoms are usually disordered. Its gap and band edges may differ from a random one's by a few tenths of an eV.", "Nothing tests how far the two crystals would react in time, or whether this interface could be grown. Other faces, endings or oxygen contents can give very different values."], "caution": "Some of these results are doubtful; see the notes after them.", "substrate": {"formula": "CdZnTe2", "space_group": "P-4m2", "lattice_lengths_A": [4.431, 4.431, 6.381], "face": "(100)", "cells_in_the_ending": 1, "outer_planes_before_relaxing": "CdTe, ZnTe at 2.2 Å", "on_the_relaxed_bare_face": "each element's outermost atom lies at a depth of 0.0 Å for Te, 0.7 Å for Cd and 2.3 Å for Zn", "hse06_gap_eV": 1.53, "r2scan_rvv10_gap_without_spin_orbit_coupling_eV": 1.36, "spin_orbit_coupling_included": true, "bare_ionisation_energy_eV": 5.32, "bare_electron_affinity_eV": 3.79}, "film": {"formula": "CoSb3", "space_group": "Im-3", "lattice_lengths_A": [9.019, 9.019, 9.019], "face": "(110)", "cells_in_the_ending": 1, "outer_planes_before_relaxing": "Co, Sb₃ at 1.0 Å, Sb₂ at 2.1 Å (the cut goes through a plane of Co₂, and leaves it partly filled, with Co)", "on_the_relaxed_bare_face": "each element's outermost atom lies at a depth of 0.0 Å for Sb and 1.4 Å for Co", "note": "The lattice lengths are the unstrained crystal's, and the bare levels the strained film's.", "hse06_gap_eV": 0.76, "r2scan_rvv10_gap_without_spin_orbit_coupling_eV": 0.49, "spin_orbit_coupling_included": true, "bare_ionisation_energy_eV": 4.64, "bare_electron_affinity_eV": 3.88}, "fit": "1 cell of CoSb₃(110) on 2 of CdZnTe₂(100), with [1-1-1] along [011], in 56.5 Å² and 104 atoms; the film is strained by +0.1% and −1.8% in the plane and +0.5% along its normal", "values": {"valence_offset_eV": 0.77, "conduction_offset_eV": -0.0, "work_of_separation_J_per_m2": 0.54, "shortest_distance_across_A": 2.48, "interface_dipole_eV": 0.08, "alignment": "between types I and II, as the two conduction edges are nearly level"}, "standard_errors": {"valence_offset_eV": 0.01, "conduction_offset_eV": 0.01, "work_of_separation_J_per_m2": 0.02, "shortest_distance_across_A": 0.04, "interface_dipole_eV": 0.04}, "definitions": {"valence_offset_eV": "The film's valence edge less the substrate's.", "conduction_offset_eV": "The film's conduction edge less the substrate's.", "work_of_separation_J_per_m2": "The energy to part the interface into two relaxed slabs, with the film still strained.", "shortest_distance_across_A": "The shortest distance between an atom of the substrate and one of the film.", "interface_dipole_eV": "How far joining raises the film's levels against the substrate's, from where a common vacuum level puts them.", "standard_errors": "Rough allowances for tied endings or joined cells, a field in a slab, charge in r²SCAN's bands or a semimetal's gap on the k-mesh. They aren't statistical, and leave out the method's own error."}, "search": ["the learned potential PET-MAD, with D3's dispersion, relaxed 64 placings of 4 pairs of endings, and has a work of separation of 0.93 J/m² for this one, against its own bare slabs", "CdZnTe₂ ends, before relaxing and in one cell of its face, in CdTe, ZnTe at 2.2 Å", "CoSb₃ ends, before relaxing and in one cell of its face, in Co, Sb₃ at 1.0 Å, Sb₂ at 2.1 Å (the cut goes through a plane of Co₂, and leaves it partly filled, with Co)", "CdZnTe₂'s indices are on its ordered cell's axes, and its (100) is the (110) face of its parent zincblende"], "other_endings": ["with CdZnTe₂ ending in ZnTe, CdTe at 2.2 Å, the search's own cells rank 0.04 J/m² behind in the same DFT, and that pair was taken no further", "with CoSb₃ ending in CoSb, Sb₂ at 1.1 Å, Sb₃ at 2.1 Å (the cut goes through a plane of Co₂Sb₂, and leaves it partly filled, with CoSb), the search's own cells rank 0.17 J/m² behind in the same DFT, and that pair was taken no further", "another pair of endings ties with the first, in this ranking or in the potential's alone, so its values could have come first"], "bonding": "shortest distance across 2.48 Å (Co–Te, the film's atom first); contacts within 1.17 times their covalent radii and 0.7 Å of both atoms' shortest: Co–Te 1.8 per nm² at 2.48 Å, Co–Cd 3.5 per nm² at 2.62–2.80 Å, Sb–Cd 5.3 per nm² at 2.85–3.31 Å, Sb–Te 3.5 per nm² at 2.97–3.08 Å", "structure": {"cell_A": [[4.431, 6.381, 0.0], [-4.431, 6.381, 0.0], [0.0, 0.0, 60.48]], "symbols": "Zn Te Cd Te Zn Te Cd Te Zn Te Cd Te Zn Te Cd Te Zn Te Cd Te Zn Te Cd Te Zn Te Cd Te Zn Te Cd Te Zn Te Cd Te Zn Te Cd Te Co Sb Sb Sb Sb Sb Sb Co Co Sb Sb Sb Sb Sb Sb Co Co Sb Sb Sb Sb Sb Sb Co Co Sb Sb Sb Sb Sb Sb Co Co Sb Sb Sb Sb Sb Sb Co Co Sb Sb Sb Sb Sb Sb Co Co Sb Sb Sb Sb Sb Sb Co Co Sb Sb Sb Sb Sb Sb Co", "substrate_atoms": 40, "positions_from_the_learned_potential_A": [[-2.22, 9.16, 7.66], [-0.0, 1.64, 6.87], [0.0, 0.09, 9.22], [2.21, 4.72, 9.39], [2.22, 3.19, 11.54], [-0.0, 1.73, 11.54], [0.0, 0.0, 13.76], [2.22, 4.65, 13.76], [2.22, 3.19, 15.97], [-0.0, 1.73, 15.97], [0.0, 0.0, 18.19], [2.22, 4.65, 18.19], [2.22, 3.19, 20.4], [-0.0, 1.73, 20.4], [0.03, 0.04, 22.65], [2.22, 4.7, 22.6], [2.13, 3.18, 24.73], [0.01, 1.65, 24.97], [-4.22, 6.59, 27.54], [2.28, 4.53, 27.12], [2.21, 9.16, 7.66], [-0.0, 8.03, 6.87], [0.0, 6.47, 9.22], [-2.22, 4.72, 9.39], [2.22, 9.57, 11.54], [0.0, 8.11, 11.54], [0.0, 6.38, 13.76], [-2.22, 4.65, 13.76], [2.22, 9.57, 15.97], [0.0, 8.11, 15.97], [0.0, 6.38, 18.19], [-2.22, 4.65, 18.19], [2.22, 9.57, 20.4], [0.0, 8.11, 20.4], [-0.03, 6.36, 22.57], [-2.23, 4.64, 22.61], [2.23, 9.5, 24.77], [-0.05, 8.14, 24.76], [-0.05, 6.24, 26.73], [-2.27, 4.57, 26.96], [-2.24, 6.65, 53.61], [-1.51, 4.47, 52.89], [1.38, 4.67, 52.83], [-0.07, 0.44, 52.83], [-1.48, 7.82, 51.68], [1.37, 7.65, 51.69], [-0.07, 11.12, 50.8], [2.14, 3.59, 50.68], [-2.3, 3.53, 50.7], [-0.06, 2.45, 50.64], [1.33, 5.65, 49.57], [-1.52, 5.66, 49.62], [-0.07, 0.42, 48.61], [1.4, 8.91, 48.51], [-1.55, 8.92, 48.49], [2.14, 6.74, 47.47], [-2.29, 6.74, 47.47], [2.88, 4.56, 46.45], [-3.01, 4.56, 46.45], [-0.07, 6.68, 46.34], [2.94, 7.8, 45.33], [-3.09, 7.79, 45.33], [-0.08, 4.67, 44.31], [-2.29, 3.55, 44.27], [2.14, 3.55, 44.26], [-0.07, 8.8, 44.22], [-3.09, 5.68, 43.2], [2.94, 5.68, 43.2], [-0.08, 6.79, 42.19], [1.41, 2.54, 42.08], [-1.57, 2.54, 42.08], [-2.29, 6.74, 41.06], [2.14, 6.74, 41.06], [-1.55, 4.56, 40.04], [1.42, 4.56, 40.04], [-0.07, 0.3, 39.93], [-1.49, 7.8, 38.92], [1.34, 7.79, 38.92], [-0.08, 11.05, 37.9], [2.14, 3.55, 37.86], [-2.29, 3.55, 37.86], [-0.07, 2.42, 37.81], [1.34, 5.68, 36.79], [-1.49, 5.68, 36.79], [-0.08, 0.41, 35.78], [1.41, 8.92, 35.67], [-1.57, 8.92, 35.67], [2.14, 6.74, 34.65], [-2.29, 6.74, 34.65], [2.87, 4.55, 33.63], [-3.02, 4.56, 33.62], [-0.07, 6.67, 33.53], [2.94, 7.81, 32.52], [-3.08, 7.8, 32.52], [-0.06, 4.6, 31.55], [-2.28, 3.55, 31.42], [2.14, 3.53, 31.41], [-0.07, 8.81, 31.42], [-3.0, 5.74, 30.44], [2.97, 5.71, 30.48], [-0.07, 6.73, 29.53], [1.46, 2.55, 29.15], [-1.6, 2.53, 29.16], [2.14, 6.69, 28.4]], "relaxed_positions_A": [[-2.22, 9.16, 7.66], [-0.0, 1.64, 6.87], [0.0, 0.09, 9.22], [2.21, 4.72, 9.39], [2.22, 3.19, 11.54], [0.0, 1.73, 11.54], [0.0, 0.0, 13.76], [2.22, 4.65, 13.76], [2.22, 3.19, 15.97], [0.0, 1.73, 15.97], [0.0, 0.0, 18.19], [2.22, 4.65, 18.19], [2.22, 3.19, 20.4], [0.0, 1.73, 20.4], [0.05, 0.04, 22.65], [2.24, 4.72, 22.59], [2.19, 3.23, 24.74], [0.06, 1.72, 24.89], [-4.29, 6.72, 27.44], [2.27, 4.57, 27.13], [2.21, 9.16, 7.66], [-0.0, 8.03, 6.87], [0.0, 6.47, 9.22], [-2.22, 4.72, 9.39], [2.22, 9.57, 11.54], [0.0, 8.11, 11.54], [0.0, 6.38, 13.76], [-2.22, 4.65, 13.76], [2.22, 9.57, 15.97], [0.0, 8.11, 15.97], [0.0, 6.38, 18.19], [-2.22, 4.65, 18.19], [2.22, 9.57, 20.4], [0.0, 8.11, 20.4], [-0.02, 6.38, 22.6], [-2.21, 4.64, 22.6], [2.27, 9.55, 24.8], [-0.01, 8.16, 24.76], [-0.03, 6.26, 26.76], [-2.28, 4.61, 26.98], [-2.26, 6.59, 53.65], [-1.53, 4.42, 52.94], [1.36, 4.61, 52.87], [-0.1, 0.38, 52.87], [-1.51, 7.77, 51.73], [1.35, 7.59, 51.74], [-0.09, 11.07, 50.85], [2.12, 3.53, 50.73], [-2.33, 3.47, 50.74], [-0.08, 2.4, 50.69], [1.3, 5.6, 49.62], [-1.55, 5.61, 49.67], [-0.1, 0.36, 48.65], [1.38, 8.86, 48.55], [-1.58, 8.87, 48.53], [2.12, 6.68, 47.52], [-2.32, 6.68, 47.52], [2.85, 4.5, 46.5], [-3.04, 4.5, 46.5], [-0.1, 6.63, 46.39], [2.91, 7.74, 45.38], [-3.11, 7.74, 45.37], [-0.1, 4.62, 44.36], [-2.32, 3.49, 44.31], [2.12, 3.49, 44.31], [-0.1, 8.74, 44.26], [-3.11, 5.62, 43.25], [2.91, 5.63, 43.25], [-0.1, 6.73, 42.23], [1.38, 2.48, 42.13], [-1.59, 2.48, 42.13], [-2.31, 6.68, 41.11], [2.11, 6.68, 41.11], [-1.58, 4.5, 40.09], [1.39, 4.5, 40.09], [-0.1, 0.25, 39.98], [-1.52, 7.74, 38.97], [1.32, 7.74, 38.96], [-0.1, 11.0, 37.95], [2.11, 3.49, 37.9], [-2.32, 3.49, 37.9], [-0.1, 2.36, 37.85], [1.32, 5.62, 36.84], [-1.52, 5.63, 36.84], [-0.1, 0.35, 35.82], [1.38, 8.86, 35.72], [-1.59, 8.86, 35.72], [2.12, 6.68, 34.7], [-2.32, 6.68, 34.7], [2.84, 4.49, 33.68], [-3.06, 4.5, 33.66], [-0.1, 6.62, 33.58], [2.92, 7.75, 32.57], [-3.11, 7.73, 32.54], [-0.09, 4.54, 31.6], [-2.31, 3.48, 31.47], [2.11, 3.47, 31.46], [-0.1, 8.74, 31.45], [-3.0, 5.66, 30.45], [2.95, 5.65, 30.52], [-0.03, 6.63, 29.59], [1.34, 2.59, 29.14], [-1.64, 2.53, 29.17], [2.16, 6.65, 28.45]], "largest_force_eV_per_A": 0.027}, "notes_on_the_results": {"warnings": ["Alone, the slab of CoSb₃ has states deep in its gap, as a face that isn't fully reconstructed does. Its bare levels, the dipole and the work may therefore be far from a real surface's, and so may the line-up where the crystals hardly bond.", "Alone, the slab of CoSb₃ has rearranged, moving an atom of Co by 2.4 Å. Its bare levels are that slab's, and the work is measured against it.", "The joined cell is the search's own, and wasn't started again from the lower bare film, so it may not be the lowest. A lower one would have a higher work, and could have another line-up and dipole.", "The comparison with measurements had each search's own bare slabs and joined cell, so it doesn't test a work that is found this way.", "The comparison with measurements had no search of the whole zone, and took every spin–orbit shift from r²SCAN, so it doesn't test how the edges of CoSb₃ are found here."]}, "run_times": ["structure search with the learned potential PET-MAD and D3 (104 atoms): 223 s on 16 vCPUs (AMD EPYC).", "r²SCAN+rVV10 potentials and edges of a bulk crystal in our DFT code, 2 runs (4 to 16 atoms): 5 to 6 s each on 16 vCPUs (AMD EPYC).", "HSE06 band edges of a bulk crystal in our DFT code, 2 runs (4 to 16 atoms): 8 to 13 s each on 16 vCPUs (AMD EPYC).", "r²SCAN+rVV10 relaxation of a slab in our DFT code, 7 runs (40 to 104 atoms): 21 to 684 s each on 16 vCPUs (AMD EPYC, Intel Xeon).", "r²SCAN+rVV10 single point of a slab in our DFT code, 7 runs (40 to 104 atoms): 57 to 1,121 s each on 16 vCPUs (Intel Xeon).", "r²SCAN+rVV10 relaxation of the film that starts from the table's slab in our DFT code (64 atoms): 137 s on 16 vCPUs (Intel Xeon).", "r²SCAN+rVV10 single point of the film that starts from the table's slab in our DFT code (64 atoms): 205 s on 16 vCPUs (Intel Xeon).", "HSE06 band edges of CdZnTe₂, at listed points and over the zone, in our DFT code (4 atoms): 14 s on 16 vCPUs (Intel Xeon).", "HSE06 band edges of CoSb₃, at listed points and over the zone, in our DFT code (16 atoms): 22 s on 16 vCPUs (Intel Xeon)."]}